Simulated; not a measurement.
{"formula": "Sr2AgF6", "space_group": "Cmce", "property": "magnetic ground state among collinear orders", "method": {"name": "r²SCAN", "program": "dft", "known_error": "On insulators without a U in our tests, it told rightly whether a magnet has a net moment or is an antiferromagnet in 124 of 135, missed measured ordered moments by 0.4 μB on average, and gave an order to 9 of 22 that really have none. Its competing phases and elements may have used one too. Put on one zero, their energies agreed within 0.13 meV per atom in nine of ten, but about one magnetic run in fifty ended in another state."}, "notes": ["The moments are spins alone, and a site's is that within a sphere whose radius is about 0.4 of its atom's shortest bond.", "A label such as F2 counts that element's sites, in the structure's order."], "caution": "Some of these results are doubtful; see the notes after them.", "structure": {"cell": {"a": 16.994, "b": 5.766, "c": 5.763}, "sites": [["Ag", "4a", 0, 0, 0], ["Sr", "8d", 0.3349, 0, 0], ["F", "8e", 0.25, 0.2439, 0.25], ["F", "16g", 0.0849, 0.1859, 0.8136]], "relaxed_in": "r²SCAN", "starting_structure": "a guess, made by putting other elements into another crystal's structure, and relaxing or resizing it with learned potentials"}, "values": {"magnetic_order": "ferromagnetic", "kind_of_order_is_decided_in_this_method": false, "net_moment_μB_per_formula_unit": 1.0, "magnetisation_T": 0.083, "site_moments_μB": {"Ag": 0.58, "F2": 0.1}, "list_of_orders": [{"order": "spins opposed in none of the Ag–Ag pairs at 4.08 Å, none at 5.76 Å and all at 8.97 Å", "energy_meV_per_magnetic_atom": 0.0}, {"order": "parallel spins", "energy_meV_per_magnetic_atom": 0}, {"order": "spins opposed in half of the Ag–Ag pairs at 4.08 Å, all at 5.76 Å and half at 8.97 Å", "energy_meV_per_magnetic_atom": 0.2}, {"order": "spins opposed in half of the Ag–Ag pairs at 4.08 Å, half at 5.76 Å and half at 8.97 Å", "energy_meV_per_magnetic_atom": 0.2}, {"order": "spins opposed in all of the Ag–Ag pairs at 4.08 Å, none at 5.76 Å and all at 8.97 Å", "energy_meV_per_magnetic_atom": 0.6}]}, "ground_state": {"method": "r²SCAN", "program": "dft", "energy_above_hull_meV_per_atom": 3}, "notes_on_the_results": {"notes": ["By their coarse meshes of k-points, the list's energies can be several meV off.", "The lowest orders that were compared lie within 1 meV per magnetic atom of each other, so in this method the crystal would order only below about 10 K, if at all, unless other pairs of spins couple more strongly.", "The magnetic order is undecided, since the lowest states are too close to rank with confidence. One of them has opposed spins and no net moment, and the values are for another.", "This is the lowest state found from eight collinear starts. The list's distances and energies, per Ag, are from rougher runs with fewer k-points, on the structure relaxed from parallel spins. With the full k-points, and relaxed only where that promised a gain, the best other state lies within 0.1 meV per Ag of it. The list leaves out further states, from +0.6 up.", "Without a U, the gap in r²SCAN of a compound with moments on an open d shell can be several times too narrow."]}}